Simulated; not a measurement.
{"property": "how strain changes a point defect's energies", "host": "monoclinic HfO2", "formula": "HfO2", "defect": "vanadium on a site of Hf", "symbol": "V_Hf", "method": "Plane-wave PAW DFT, in a supercell of 144 sites with one k-point away from Γ, Gaussian smearing of 0.01 eV and no symmetry, at 0 K and without vibrations, dispersion or spin–orbit coupling. Each charge starts from its own lowest site, structure and spin, which a search of many sites, rebonded shapes and random moves had found in r²SCAN and HSE06, without strain. HSE06 relaxed the atoms to 0.005 eV/Å without strain, and to 0.01 at each strain of the series. DD-r²SCAN and r²SCAN each moved the atoms again, without strain. Each method has its own lattice and elastic constants, and its cutoff's middle is 510 eV in HSE06, 570 eV in DD-r²SCAN and 570 eV in r²SCAN. DD-r²SCAN is a dielectric-dependent global hybrid on r²SCAN, whose 22.0% of exact exchange is the inverse of r²SCAN's optical permittivity. Each relaxed cell was searched for lower electronic states, with an open shell's net spin held. A strained one starts from the unstrained structure and magnetic order, so another form may come lower under strain. Dipoles come from the stress less the perfect supercell's, averaged over the defect's own symmetry. Charged formation energies have Kumagai and Oba's correction, with r²SCAN's static permittivity and its slope in the strain. Their dipoles take the band edge's own slope, in place of the program's estimated offset.", "known_error": "Against measurements, and as a share of their mean size, HSE06 missed the volumes of 12 dopants in Si, Ge, GaAs and diamond by 20% on average, the pressure shifts of 16 levels in Si, Ge, GaAs and InP by 19%, and the traceless dipoles of 6 defects in Si and diamond by 26%, with every clear sign right. Most of those levels' shifts are largely the band's own. No other host was checked, and so no oxide or nitride.", "definitions": "Strain and stress are positive in tension. The conventional cell's a lies along x and its b in the plane of x and y, and tensors are listed as xx, yy, zz, yz, xz and xy. The elastic dipole is minus the formation energy's slope in the strain, with the atoms' chemical potentials fixed. The relaxation volume is that energy's slope in the pressure, where 1 Å³ is 6.24 meV/GPa. It's the crystal's change of volume at a fixed number of sites. An atom's listed neighbours are only its nearest, and may leave out bonds that are over about a tenth longer. A charged defect's values depend on where its electrons go, and have the Fermi level tied to the valence band's top unless they name the conduction band. Where a strain splits either edge, dipoles and slopes take its mean, while the series takes the highest valence state and the lowest conduction one. Under biaxial strain the crystal is a film on the named plane with a free face, and under uniaxial stress a bar along the named direction with free sides, both by linear elasticity. The values hold only for the printed form and its copies under the host's symmetry. Any form on an unlike site or along an unlike bond wasn't strained, though it can lie close in energy and have slopes of the other sign.", "notes": ["By the search it can also take the charge -2 and +2, at which it wasn't strained.", "All the methods share a supercell and k-point that needn't have the host's symmetry. Where an unpaired electron has nearly equal orbitals to choose from, that can pick one or turn the dipole."], "host_crystal": {"space_group": "P2_1/c", "a_b_c_Å": {"HSE06": [5.127, 5.174, 5.302], "DD-r²SCAN": [5.102, 5.164, 5.274], "r²SCAN": [5.113, 5.182, 5.295]}, "β_in_HSE06_degrees": 99.6, "volume_per_atom_Å3": {"HSE06": 11.56, "DD-r²SCAN": 11.42, "r²SCAN": 11.53}, "bulk_modulus_GPa": {"HSE06": 209, "DD-r²SCAN": 202, "r²SCAN": 195}, "elastic_constants_in_HSE06_GPa": {"C11": 358, "C12": 180, "C13": 107, "C15": 45, "C22": 421, "C23": 174, "C25": -9, "C33": 305, "C35": 2, "C44": 97, "C46": -11, "C55": 101, "C66": 141}, "band_gap_eV": {"HSE06": 5.72, "DD-r²SCAN": 6.59, "r²SCAN": 4.59}, "gap_under_pressure_meV_per_GPa": {"HSE06": 0.4, "DD-r²SCAN": 7.8, "r²SCAN": 5.4}, "dipole_to_add_per_unit_charge_for_the_conduction_band_in_HSE06_eV": [0.9, 1.7, -2.1, 0.0, -2.7, 0.0]}, "states": [{"charge": 1, "net_spin_μB": 0, "structure_in_HSE06": {"point_group_within_0.1_Å": "1", "in_words": "One V has 5 O at 1.71 to 2.05 Å and 1 O at 2.35 Å, and lies 0.20 Å from a site of Hf, which in the perfect crystal has 7 neighbours at a mean 2.15 Å. The host's other largest moves are O by 0.37 Å and O by 0.30 Å.", "nearest_atoms_Å": ["V 0.00 0.00 0.00", "O 0.85 -1.28 -0.74", "O 1.37 1.05 0.23", "O -0.79 1.16 -1.27", "O 0.53 -0.60 1.76", "O -1.60 -1.03 0.77", "O -1.29 1.57 1.18", "O -1.44 -1.25 -1.92"]}, "Bader_charges_and_volumes_in_HSE06": "V +2.44 e and 6.6 Å³; the perfect host's Hf +2.77 e and 9.8 Å³; the perfect host's O -1.39 e and 12.5 Å³", "elastic_dipole_eV": {"HSE06": [-9.8, -8.9, 1.1, 3.7, 1.9, 5.4], "DD-r²SCAN": [-11.0, -10.1, -0.6, 3.7, 1.8, 5.4], "r²SCAN": [-11.7, -9.2, -3.7, 2.9, 0.3, 2.8]}, "relaxation_volume_Å3": {"HSE06": -3.7, "DD-r²SCAN": -4.7, "r²SCAN": -6.1}, "relaxation_volume_with_the_Fermi_level_at_the_conduction_band_Å3": {"HSE06": -3.7, "DD-r²SCAN": -3.4, "r²SCAN": -5.3}, "slopes_of_the_formation_energy": {"meV_per_%_of_biaxial_strain": {"(0 0 1)": {"HSE06": 203, "DD-r²SCAN": 210, "r²SCAN": 175}}, "meV_per_%_of_strain_under_uniaxial_stress": {"[1 0 0]": {"HSE06": 74, "DD-r²SCAN": 78, "r²SCAN": 79}}}}, {"charge": 0, "net_spin_μB": 1, "structure_in_HSE06": {"point_group_within_0.04_Å": "1", "in_words": "One V has 5 O at 1.82 to 2.19 Å and 2 O at 2.34 to 2.37 Å, and lies 0.16 Å from a site of Hf, which in the perfect crystal has 7 neighbours at a mean 2.15 Å. The largest moments, in μB, are 0.97 on V.", "nearest_atoms_Å": ["V 0.00 0.00 0.00", "O 0.98 -1.34 -0.74", "O 1.46 1.14 0.22", "O 0.62 -0.59 1.74", "O -1.61 -0.99 0.87", "O -0.74 1.48 -1.43", "O -1.22 1.62 1.16", "O -1.27 -1.00 -1.72"]}, "Bader_charges_and_volumes_in_HSE06": "V +2.27 e and 7.4 Å³", "elastic_dipole_eV": {"HSE06": [-8.8, -10.0, -5.8, 1.1, -0.2, 1.6], "DD-r²SCAN": [-9.0, -10.7, -5.6, 0.7, -0.4, 1.8], "r²SCAN": [-8.4, -9.6, -5.5, 0.6, -0.6, 1.3]}, "relaxation_volume_Å3": {"HSE06": -5.7, "DD-r²SCAN": -5.7, "r²SCAN": -5.6}, "slopes_of_the_formation_energy": {"meV_per_%_of_biaxial_strain": {"(0 0 1)": {"HSE06": 134, "DD-r²SCAN": 143, "r²SCAN": 125}}, "meV_per_%_of_strain_under_uniaxial_stress": {"[1 0 0]": {"HSE06": 41, "DD-r²SCAN": 41, "r²SCAN": 38}}}}, {"charge": -1, "net_spin_μB": 2, "structure_in_HSE06": {"point_group_within_0.04_Å": "1", "in_words": "One V has 7 O at 2.01 to 2.31 Å, and lies on a site of Hf, which in the perfect crystal has 7 neighbours at a mean 2.15 Å. The largest moments, in μB, are 1.83 on V.", "nearest_atoms_Å": ["V 0.00 0.00 0.00", "O 1.68 1.08 0.22", "O 1.17 -1.47 -0.79", "O 0.74 -0.69 1.77", "O -1.59 -1.10 0.92", "O -0.66 1.46 -1.48", "O -1.10 1.55 1.14", "O -1.16 -1.05 -1.69"]}, "Bader_charges_and_volumes_in_HSE06": "V +2.02 e and 8.4 Å³", "elastic_dipole_eV": {"HSE06": [-1.3, -6.8, -5.5, -0.3, -1.2, 0.2], "DD-r²SCAN": [-0.6, -7.1, -4.0, -0.4, -1.5, 0.2], "r²SCAN": [-0.8, -6.8, -4.4, -0.4, -1.5, 0.0]}, "relaxation_volume_Å3": {"HSE06": -2.9, "DD-r²SCAN": -1.9, "r²SCAN": -2.2}, "relaxation_volume_with_the_Fermi_level_at_the_conduction_band_Å3": {"HSE06": -3.0, "DD-r²SCAN": -3.1, "r²SCAN": -3.1}, "slopes_of_the_formation_energy": {"meV_per_%_of_biaxial_strain": {"(0 0 1)": {"HSE06": 26, "DD-r²SCAN": 34, "r²SCAN": 29}}, "meV_per_%_of_strain_under_uniaxial_stress": {"[1 0 0]": {"HSE06": -26, "DD-r²SCAN": -34, "r²SCAN": -30}}}}], "levels": [{"transition": "(+1/0)", "above_the_valence_band_eV": {"HSE06": 1.59, "DD-r²SCAN": 1.82, "r²SCAN": 1.33}, "growth_of_its_distance_from_the_valence_band_meV_per_GPa": {"HSE06": -12, "DD-r²SCAN": -6, "r²SCAN": 3}, "growth_of_its_distance_from_the_conduction_band_meV_per_GPa": {"HSE06": 13, "DD-r²SCAN": 14, "r²SCAN": 2}}, {"transition": "(0/-1)", "above_the_valence_band_eV": {"HSE06": 2.45, "DD-r²SCAN": 2.68, "r²SCAN": 2.07}, "growth_of_its_distance_from_the_valence_band_meV_per_GPa": {"HSE06": 18, "DD-r²SCAN": 24, "r²SCAN": 21}, "growth_of_its_distance_from_the_conduction_band_meV_per_GPa": {"HSE06": -17, "DD-r²SCAN": -16, "r²SCAN": -16}}], "agreement_of_the_methods": "Each of the defect's volumes and slopes has 3 methods. Of the 15 that aren't close to zero, they differ on the sign of 1 (the shift of (+1/0) from the valence band), and their range is a median 24% of the largest size. They differ on the order of the charges' volumes.", "series_in_HSE06": {"hydrostatic_pressure": {"volume_change_%": [-1.5, 0.0, 1.5], "pressure_GPa": [3.05, 0.0, -3.16], "band_gap_eV": [5.732, 5.718, 5.723], "charge_+1": {"change_in_formation_energy_meV": [-91, 0, 53], "the_same_at_the_conduction_band_meV": [-77, 0, 57], "mean_distance_from_V_to_its_3_nearest_O_Å": [1.81, 1.78, 1.772]}, "charge_0": {"change_in_formation_energy_meV": [-113, 0, 96], "mean_distance_from_V_to_its_3_nearest_O_Å": [1.882, 1.874, 1.836]}, "charge_-1": {"change_in_formation_energy_meV": [-46, 0, 64], "mean_distance_from_V_to_its_6_nearest_O_Å": [2.093, 2.103, 2.113]}, "(+1/0)_above_the_valence_band_eV": [1.566, 1.588, 1.631], "(0/-1)_above_the_valence_band_eV": [2.515, 2.448, 2.416]}, "biaxial_strain_on_(0 0 1)": {"strain_%": [-2.0, -1.0, 0.0, 1.0, 2.0], "stress_GPa": [-8.91, -4.41, 0.0, 4.24, 8.28], "volume_change_per_unit_strain": 1.08, "band_gap_eV": [5.882, 5.782, 5.718, 5.67, 5.63], "rise_of_the_valence_top_beyond_its_mean_slope_meV": [-37, -8, 0, -7, -28], "charge_+1": {"change_in_formation_energy_meV": [-522, -231, 0, 173, 288], "the_same_at_the_conduction_band_meV": [-358, -167, 0, 125, 199], "mean_distance_from_V_to_its_3_nearest_O_Å": [1.771, 1.776, 1.78, 1.784, 1.787]}, "charge_0": {"change_in_formation_energy_meV": [-315, -145, 0, 122, 218], "mean_distance_from_V_to_its_3_nearest_O_Å": [1.842, 1.869, 1.874, 1.875, 1.872]}, "charge_-1": {"change_in_formation_energy_meV": [-51, -27, 0, 26, 50], "mean_distance_from_V_to_its_6_nearest_O_Å": [2.071, 2.087, 2.103, 2.118, 2.134]}, "(+1/0)_above_the_valence_band_eV": [1.795, 1.674, 1.588, 1.536, 1.518], "(0/-1)_above_the_valence_band_eV": [2.712, 2.566, 2.448, 2.352, 2.28]}, "uniaxial_stress_along_[1 0 0]": {"strain_%": [-1.0, 0.0, 1.0], "stress_GPa": [-2.48, 0.0, 2.59], "volume_change_per_unit_strain": 0.49, "band_gap_eV": [5.737, 5.718, 5.7], "charge_+1": {"change_in_formation_energy_meV": [-75, 0, 70], "the_same_at_the_conduction_band_meV": [-56, 0, 52], "mean_distance_from_V_to_its_3_nearest_O_Å": [1.781, 1.78, 1.778]}, "charge_0": {"change_in_formation_energy_meV": [-40, 0, 41], "mean_distance_from_V_to_its_3_nearest_O_Å": [1.878, 1.874, 1.868]}, "charge_-1": {"change_in_formation_energy_meV": [28, 0, -24], "mean_distance_from_V_to_its_6_nearest_O_Å": [2.1, 2.103, 2.107]}, "(+1/0)_above_the_valence_band_eV": [1.622, 1.588, 1.558], "(0/-1)_above_the_valence_band_eV": [2.516, 2.448, 2.383]}}, "run_times": ["HSE06 relaxation and search for lower states of the perfect supercell, in the DFT code (144 atoms): 42 s on one H200.", "HSE06 relaxation and search for lower states, in the DFT code, 3 runs (144 atoms): 46 to 68 s each on one H100.", "HSE06 relaxations and searches for lower states under strain of the perfect supercell, in the DFT code, 2 runs (144 atoms): 76 to 92 s each on one H200.", "HSE06 relaxations and searches for lower states under strain of the perfect supercell, in the DFT code (144 atoms): 138 s on one H100.", "HSE06 relaxations and searches for lower states under strain, in the DFT code, 3 runs (144 atoms): 297 to 403 s each on one H100.", "DD-r²SCAN relaxation and search for lower states of the perfect supercell, in the DFT code (144 atoms): 56 s on one H200.", "DD-r²SCAN relaxation and search for lower states, in the DFT code, 3 runs (144 atoms): 61 to 88 s each on one H100.", "r²SCAN relaxation and search for lower states of the perfect supercell, in the DFT code (144 atoms): 178 s on 16 vCPUs (AMD EPYC).", "r²SCAN relaxation and search for lower states, in the DFT code, 3 runs (144 atoms): 213 to 428 s each on 16 vCPUs (AMD EPYC)."]}